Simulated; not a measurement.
{"formula": "Cs2VAt5", "space_group": "Fmm2", "property": "magnetic ground state among collinear orders", "method": {"name": "r²SCAN+rVV10", "program": "dft", "known_error": "On insulators without a U in our tests, it told rightly whether a magnet has a net moment or is an antiferromagnet in 124 of 135, missed measured ordered moments by 0.4 μB on average, and gave an order to 9 of 22 that really have none."}, "notes": ["The moments are spins alone, and a site's is that within a sphere whose radius is about 0.4 of its atom's shortest bond.", "A label such as At1 counts that element's sites, in the structure's order.", "The values with spin–orbit coupling rest on a further run, with no atom moved and the spins started along c. All the others leave it out.", "Nearly all the compounds of At from which the hull is built are copies of like elements' compounds, so a missing competing phase is likelier than usual.", "Spin–orbit coupling, left out unless a result names it, is strong in At. In our r²SCAN tests it raised four astatides' formation energies by 0.2 eV per At atom, lowered KAtF₄'s by as much, and narrowed the astatides' gaps by up to 0.9 eV.", "Without a U, the gap in r²SCAN+rVV10 of a compound with moments on an open d shell can be several times too narrow.", "With spin–orbit coupling a gap in r²SCAN+rVV10 is usually too narrow, so it needn't be nearer the real one than the gap without."], "caution": "Some of these results are doubtful; see the notes after them.", "structure": {"cell": {"a": 12.022, "b": 12.342, "c": 10.825}, "sites": [["Cs", "8b", 0.25, 0.25, 0], ["V", "4a", 0, 0, 0.2053], ["At", "4a", 0, 0, 0.9593], ["At", "8c", 0, 0.2325, 0.2392], ["At", "8d", 0.226, 0, 0.2656]], "relaxed_in": "r²SCAN+rVV10", "starting_structure": "a guess, made by putting other elements into another crystal's structure, with its cell estimated from like compounds, by learned potentials and a fit to DFT's volumes"}, "values": {"magnetic_order": "antiferromagnetic", "kind_of_order_is_decided_in_this_method": true, "net_moment_μB_per_formula_unit": 0.0, "site_moments_μB": {"V": [2.03, -2.03], "At1": [0.05, -0.05], "At3": [0.04, -0.04]}, "with_spin_orbit": {"sizes_of_spin_moments_μB": {"V": 2.15}}, "without_it_on_the_same_k_points": {"sizes_of_spin_moments_μB": {"V": 2.03}}, "list_of_orders": [{"order": "the ground state's order (spins opposed in all of the V–V pairs at 8.09 Å and none at 8.21 Å)", "energy_meV_per_magnetic_atom": -6.0}, {"order": "spins opposed in all of the V–V pairs at 8.09 Å and all at 8.21 Å", "energy_meV_per_magnetic_atom": -5.7}, {"order": "spins opposed in half of the V–V pairs at 8.09 Å and half at 8.21 Å", "energy_meV_per_magnetic_atom": -3.0}, {"order": "parallel spins", "energy_meV_per_magnetic_atom": 0}]}, "ground_state": {"method": "r²SCAN+rVV10", "program": "dft", "energy_above_hull_meV_per_atom": 61}, "notes_on_the_results": {"notes": ["By their coarse meshes of k-points, the list's energies can be several meV off.", "Spins are opposed in all of the V–V pairs at 8.09 Å and in none at 8.21 Å. The spins form alternating (100) layers, 6.0 Å apart. With its spins parallel, the net moment is 2.00 μB per formula unit, which counts the spin outside the spheres too.", "This is the lowest state found from six collinear starts. The list's distances and energies, per V, are from rougher runs with fewer k-points, on the structure relaxed from parallel spins. With the two compared states relaxed and with the full k-points, this state lies 6.3 meV per V below parallel spins. The list leaves out further states, from +2.1 up.", "The ground state's band edges weren't searched for again with spin–orbit coupling, so its gap with that may be too wide."]}}